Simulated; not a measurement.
{"subject": "Segregation of C to the Σ5 (210)[001] symmetric tilt boundary of Ir (fcc)", "series": ["Guests at the Σ5 (210)[001] symmetric tilt boundary of Ir (fcc), in which the guest changes", "C at the grain boundaries of Ir (fcc), in which the boundary changes", "C at the Σ5 (210)[001] symmetric tilt boundary of fcc metals, in which the host changes"], "method": "Plane-wave PAW r²SCAN, at a cutoff of 570 eV, with no spin–orbit coupling, zero-point energy or entropy. The periodic cell has 150 sites and one guest for every 0.83 nm² of the boundary, 8.6 Å from its images. Its size is fixed, and its second boundary, whose atoms are held, is 13.3 Å away. The learned potential PET-MAD proposed forms at the boundary from 62 starts. r²SCAN relaxed 7 of those forms, mostly the likeliest to be lowest. The perfect crystal, in a cell of 108 sites, was searched likewise. The starts had the guest both on sites and in holes, and an atom that it replaces goes to the perfect crystal. The boundary has more symmetry than the whole cell, so some of the forms that were relaxed may be near copies. Only the lowest of any that match is listed. A guest beside a vacancy wasn't tried, and a large one may lie lower there. Relaxations ran to 0.015 eV/Å, looser than the program's default, on 5 k-points with a Gaussian smearing of 0.25 eV. Each energy is a single point on 25 k-points, at a smearing of 0.15 eV, with a search for lower electronic states, extrapolated to no smearing. In those the program solves a few k-points and interpolates to the rest, which isn't its default, and the search's trials take a coarser mesh. The other cells' meshes are about as dense. The other methods are such single points on r²SCAN's lowest structures, scaled to their own volume of Ir: PBEsol (390 eV, lengths × 0.9959) and RPBE (390 eV, lengths × 1.011). Neighbours are an element's atoms up to 1.25 times as far as its nearest. A segregation energy is a form's energy less that of the guest's lowest form in the perfect crystal, so a negative one means that the boundary binds it. Whether the guest would dissolve or precipitate isn't tested.", "known_errors": "In our tests on 14 cases in metals, twice the area moved the lowest segregation energy by 0.04 eV on average (6% of the mean size, and at most 0.20 eV), and the change in the work of separation by 0.05 eV on average (5% of the mean size, and at most 0.39 eV). Harder searches on other potentials found a form over 0.05 eV lower, in the bulk or at the boundary, in none of 40 random cases, and on the faces in 1 of 40.", "lab_check": "This sort missed its lab check, of segregation energies in metals. Differences between guests' enthalpies in one metal were off by 0.43 eV, or 139% of their measured size. The median of three of our higher-energy boundaries stood for a polycrystal. Ours is the lowest site's energy at 0 K, while a measurement is made hot, and averages over many sites.", "clean_boundary": {"method": "r²SCAN", "crystal": "fcc", "sigma": 5, "disorientation_deg": 36.87, "energy_J_m2": 1.634, "excess_volume_A": 0.4, "work_of_separation_J_m2": 5.07, "roomiest_hole_radius_A": 2.25, "roomiest_hole_radius_in_the_bulk_A": 1.92, "repeat_in_coincidence_cells": 1, "found_by": "A search of 5,099 trials on interatomic potentials, ranked by the learned PET-MAD, varied the grains' slide, the boundary's number of atoms and its repeat, at the crystal's composition. r²SCAN relaxed the lowest candidates, and this is the lowest of those that ended soundly, or the simplest that ties with it."}, "in_the_perfect_crystal": [{"form": "interstitial", "r²SCAN": {"nearest_site_of_the_clean_cell_A": 1.92, "guest_to_neighbours_A": {"Ir": [2.03, 2.03, 2.03, 2.03, 2.03, 2.03]}, "guest_Voronoi_volume_A3": 8.4, "largest_move_of_the_host_A": 0.11, "guest_Bader_charge_e": -0.67}}, {"form": "off its site, with one Ir site left empty 1.9 Å away", "r²SCAN": {"site_without_the_guest": {"neighbours": "12 Ir at a mean 2.72 Å", "Voronoi_volume_A3": 14.2}, "guest_off_that_site_A": 1.86, "guest_to_neighbours_A": {"Ir": [1.99, 1.99, 1.99, 1.99, 2.05]}, "guest_Voronoi_volume_A3": 11.3, "largest_move_of_the_host_A": 0.08, "guest_Bader_charge_e": -0.59, "above_the_lowest_eV": 0.56}}], "at_the_boundary": [{"form": "interstitial, on the plane", "r²SCAN": {"nearest_site_of_the_clean_cell_A": 1.92, "guest_to_neighbours_A": {"Ir": [2.04, 2.04, 2.09, 2.09, 2.16, 2.19]}, "guest_Voronoi_volume_A3": 10.0, "largest_move_of_the_host_A": 0.12, "guest_Bader_charge_e": -0.63, "segregation_energy_eV": -1.7}}, {"form": "interstitial, on the plane", "r²SCAN": {"nearest_site_of_the_clean_cell_A": 1.58, "guest_to_neighbours_A": {"Ir": [1.96, 2.05, 2.05, 2.13, 2.14]}, "guest_Voronoi_volume_A3": 11.1, "largest_move_of_the_host_A": 0.45, "guest_Bader_charge_e": -0.57, "segregation_energy_eV": -1.42}}, {"form": "interstitial, 1.1 Å from the plane", "r²SCAN": {"nearest_site_of_the_clean_cell_A": 1.85, "guest_to_neighbours_A": {"Ir": [1.99, 2.03, 2.03, 2.03, 2.04]}, "guest_Voronoi_volume_A3": 10.3, "largest_move_of_the_host_A": 0.15, "guest_Bader_charge_e": -0.59, "segregation_energy_eV": -1.01}}, {"form": "interstitial, 1.8 Å from the plane", "r²SCAN": {"nearest_site_of_the_clean_cell_A": 1.86, "guest_to_neighbours_A": {"Ir": [2.02, 2.03, 2.04, 2.04, 2.04, 2.22]}, "guest_Voronoi_volume_A3": 8.8, "largest_move_of_the_host_A": 0.16, "guest_Bader_charge_e": -0.67, "segregation_energy_eV": -0.92}}], "lowest_form": {"segregation_energy_eV": {"r²SCAN": -1.7, "PBEsol": -1.71, "RPBE": -1.52}, "agreement": "The methods agree on the sign. In r²SCAN, PBEsol and RPBE the boundary binds the guest. They span 0.19 eV, or 11% of the largest."}, "cohesion": {"method": "The cell is parted at the weakest cut that was found for the clean boundary (others may be as weak) by 13 Å of vacuum, with a dipole correction, and relaxed. The change in the work of separation is the guest's energy on the faces less that in its lowest form at the boundary (Rice and Wang's measure), so a positive one strengthens it and a negative one embrittles it. This is ideal brittle parting, with no plasticity, and it matters only as far as the guest gathers there. r²SCAN relaxed 2 of the potential's forms on the faces.", "lab_check": "This sort passed its lab check, of the sign of a guest's effect on cohesion in metals. Most of those measurements are loose, and the size of the change is unchecked.", "doubts": ["Some of these results are doubtful; see the notes after them."], "with_the_guest_in_its_lowest_form_on_or_just_under_either_face": {"form": "added, 0.5 Å beyond the outermost plane of a face", "r²SCAN": {"guest_to_neighbours_A": {"Ir": [1.93, 1.93, 2.0, 2.39]}, "largest_move_of_the_host_A": 0.16, "guest_Bader_charge_e": -0.52, "change_in_work_function_eV": 0.13, "segregation_energy_eV": -2.98}, "change_in_work_of_separation_eV_per_guest": {"r²SCAN": -1.29, "PBEsol": -1.13, "RPBE": -1.16}, "at_this_coverage": {"r²SCAN": {"J_m2": -0.25, "percent_of_the_clean_work": -4.9}}, "agreement": "The methods agree on the sign. In r²SCAN, PBEsol and RPBE it lowers the work of separation of the boundary. They span 0.16 eV, or 12% of the largest."}, "with_the_guest_left_where_that_cut_finds_it": "the same form", "notes_on_the_results": {"doubts": ["So its faces are metastable, and the value of a guest that disturbs them is unsure by up to about 0.5 eV."]}}, "structure": {"about": "The lowest form at the boundary, relaxed in r²SCAN, in Å, from the guest outwards. The boundary is normal to z.", "cell": [[9.612, 4.299, 0.0], [0.0, 8.598, 0.0], [0.0, 0.0, 26.601]], "atoms": "C 0.00 0.00 0.00; Ir -2.04 0.00 -0.01; Ir 2.04 0.00 -0.01; Ir 0.00 -0.86 1.90; Ir 0.00 -0.84 -1.91; Ir 0.00 1.79 1.22; Ir 0.00 1.81 -1.24; Ir 1.95 -2.59 -1.21; Ir -1.95 -2.59 -1.21; Ir -1.94 -2.61 1.20; Ir 1.95 -2.61 1.20; Ir -1.94 0.92 2.83; Ir 1.94 0.92 2.83; Ir 1.94 0.94 -2.84; Ir -1.94 0.94 -2.84; Ir 0.00 4.26 0.00; Ir -3.85 -0.83 1.88; Ir 3.85 -0.83 1.88; Ir 3.85 -0.81 -1.90; Ir -3.85 -0.81 -1.90; Ir -3.85 1.71 1.21; Ir 3.85 1.71 1.21; Ir 0.00 -3.39 -2.79; Ir 3.85 1.73 -1.22; Ir 0.00 -3.40 2.78; Ir -3.85 1.73 -1.22; Ir 1.93 3.47 1.89; Ir 1.93 3.49 -1.90; Ir -1.91 -1.66 3.67; Ir 1.91 -1.66 3.67; Ir 1.91 -1.64 -3.68; Ir -1.91 -1.64 -3.68; Ir 0.00 0.05 4.51; Ir 0.00 0.07 -4.52; Ir 0.00 2.64 3.70; Ir 0.00 2.66 -3.71; Ir 3.85 4.27 0.00; Ir -1.93 -5.11 -1.90; Ir -1.93 -5.12 1.89; Ir -3.85 -4.33 0.00; Ir -3.85 -3.39 -2.81; Ir -3.85 -3.40 2.80; Ir -3.84 0.04 4.50; Ir 3.85 0.04 4.50; Ir 3.84 0.06 -4.51; Ir -3.85 0.06 -4.51; Ir 0.00 -2.53 5.36; Ir 0.00 -2.51 -5.38; Ir 3.85 2.64 3.68; Ir 3.85 2.66 -3.69; Ir -1.92 1.77 5.38; Ir 1.92 1.77 5.38; Ir -1.92 1.79 -5.39; Ir 1.92 1.79 -5.39; Ir -1.92 -4.23 -4.51; Ir -1.92 -4.26 4.49; Ir 1.92 4.34 4.49; Ir 1.92 4.36 -4.51; Ir 1.92 -0.82 6.26; Ir -1.92 -0.82 6.26; Ir 1.92 -0.79 -6.28; Ir -1.92 -0.79 -6.28; Ir 3.85 5.19 2.80; Ir 3.85 5.21 -2.81; Ir -3.84 -2.53 5.36; Ir 3.84 -2.53 5.36; Ir -3.84 -2.51 -5.37; Ir 3.84 -2.51 -5.37; Ir 0.00 0.89 7.06; Ir 0.00 0.92 -7.07; Ir 0.00 3.49 6.28; Ir 0.00 3.51 -6.29; Ir -3.85 -5.94 -3.69; Ir -3.85 -5.96 3.68; Ir -1.92 -3.41 7.04; Ir 1.92 -3.41 7.04; Ir -1.92 -3.38 -7.06; Ir 1.92 -3.38 -7.06; Ir -3.84 0.89 7.05; Ir 3.85 0.89 7.05; Ir -3.84 0.92 -7.06; Ir 3.84 0.92 -7.06; Ir 0.00 -1.69 7.95; Ir 0.00 -1.67 -7.96; Ir 3.85 3.48 6.26; Ir 3.85 3.51 -6.28; Ir 1.92 2.61 7.95; Ir -1.92 2.61 7.95; Ir 1.92 2.63 -7.96; Ir -1.93 2.63 -7.96; Ir -3.85 -5.09 -6.28; Ir -3.85 -5.11 6.26; Ir 3.85 -1.69 7.95; Ir -3.85 -1.69 7.95; Ir 3.85 -1.67 -7.96; Ir -3.85 -1.67 -7.96; Ir 1.92 0.03 8.82; Ir -1.92 0.03 8.82; Ir 1.92 0.06 -8.83; Ir -1.92 0.06 -8.83; Ir 0.00 1.73 9.63; Ir 0.00 1.76 -9.64; Ir 0.00 -4.26 8.82; Ir 0.00 -4.24 -8.84; Ir -1.92 -2.57 9.62; Ir 1.92 -2.57 9.62; Ir 1.92 -2.54 -9.64; Ir -1.92 -2.54 -9.64; Ir 3.84 1.73 9.63; Ir -3.84 1.73 9.63; Ir -3.84 -4.26 8.82; Ir -3.84 -4.24 -8.83; Ir 3.84 1.76 -9.64; Ir -3.85 1.76 -9.64; Ir 3.84 4.33 8.82; Ir 0.00 -0.82 10.52; Ir 0.00 -0.80 -10.53; Ir 3.84 4.36 -8.83; Ir 3.85 -0.82 10.52; Ir -3.85 -0.82 10.52; Ir 3.84 -0.80 -10.53; Ir -3.85 -0.80 -10.53; Ir 1.92 3.48 10.52; Ir 1.92 3.50 -10.54; Ir 1.92 0.90 11.43; Ir -1.92 0.90 11.43; Ir 1.92 0.92 -11.44; Ir -1.92 0.92 -11.44; Ir -1.92 -5.12 10.52; Ir -1.92 -5.10 -10.54; Ir 0.00 -3.40 11.43; Ir 0.00 -3.38 -11.44; Ir 1.92 -1.65 12.09; Ir -1.92 -1.65 12.09; Ir 1.92 -1.62 -12.10; Ir -1.92 -1.62 -12.10; Ir 0.00 2.65 12.09; Ir 0.00 2.68 -12.10; Ir -3.85 -3.40 11.43; Ir -3.85 -3.38 -11.44; Ir 3.84 2.65 12.09; Ir 3.84 2.68 -12.10; Ir 3.84 5.20 11.43; Ir 3.84 5.22 -11.44; Ir 0.00 0.11 -13.30; Ir 3.84 0.11 -13.30; Ir -3.85 0.11 -13.30; Ir -3.85 -5.92 -12.10; Ir -3.85 -5.95 12.09; Ir -1.92 -4.19 -13.30; Ir 1.92 4.41 -13.30"}, "run_times": ["relaxations with the learned potential PET-MAD, which propose the guest's sites, 3 runs (108 to 150 atoms): 80 to 277 s each on 16 vCPUs (AMD EPYC, Intel Xeon).", "r²SCAN relaxation, 4 runs (108 to 109 atoms): 135 to 255 s each on 8 vCPUs (AMD EPYC).", "r²SCAN single point, with a search for lower electronic states, in the DFT code, 2 runs (108 to 150 atoms): 302 to 1,207 s each on 16 vCPUs (AMD EPYC).", "r²SCAN single point, with a search for lower electronic states, in the DFT code, 7 runs (108 to 151 atoms): 42 to 110 s each on one H200.", "PBEsol stresses of the perfect crystal, for its lattice, in the DFT code (1 atoms): 5 s on 16 vCPUs (AMD EPYC).", "PBEsol single point, with a search for lower electronic states, in the DFT code, 3 runs (109 to 151 atoms): 22 to 27 s each on one H100.", "PBEsol single point, with a search for lower electronic states, in the DFT code, 3 runs (108 to 151 atoms): 19 to 43 s each on one H200.", "RPBE stresses of the perfect crystal, for its lattice, in the DFT code (1 atoms): 5 s on 16 vCPUs (AMD EPYC).", "RPBE single point, with a search for lower electronic states, in the DFT code, 3 runs (108 to 151 atoms): 21 to 28 s each on one H200.", "r²SCAN relaxation, 9 runs (150 to 151 atoms): 14 to 22 s each on one H200.", "r²SCAN relaxation, 4 runs (150 to 151 atoms): 370 to 446 s each on 16 vCPUs (AMD EPYC, Intel Xeon).", "r²SCAN single point, with a search for lower electronic states, in the DFT code, 3 runs (150 to 151 atoms): 67 to 130 s each on one H100.", "RPBE single point, with a search for lower electronic states, in the DFT code, 3 runs (150 to 151 atoms): 30 to 44 s each on one H100."]}